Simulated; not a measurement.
{"series": "Thermal ALD from Cu(hfac)(vtms) and AlH(CH3)2", "what_changes": "the film or its face", "about": "These values are gathered from the members' own records, and the series may have further members that aren't given here. A pair of members is compared in the methods that have both. The methods disagree on it if two put it in opposite orders, each by more than any stated margin, and it's otherwise too close to tell if one is within that margin. Signs are counted likewise. A percentage is null where the mean size is within the margin. Agreement between methods doesn't show that they're right.", "quantities": [{"quantity": "the lowest temperature at which one dose of the precursor by itself leaves a C atom a nm² in broken ligands, in K", "methods_and_checks": ["Our own mean-field simulations of thermal ALD on one face of the film, every 25 °C from 50 to 650 °C, with rate constants from plane-wave DFT: rev-vdW-DF2's structures and vibrations, and each functional's single points. Doses are 10 Pa of the precursor for 2 s and 100 Pa of each co-reactant for 10 s. optB88-vdW is close kin to rev-vdW-DF2, and RPBE has no dispersion, which can give a molecule a false barrier to landing. The model has only the film's own surface and buries free carbon only where a quantity says so, so it can miss the decomposition that ends a real window. It assumes that by-products never return, so that an uphill cycle can run, that a dose of Si or B limits itself, and that just one layer of a compound film can react in a cycle, and mixes freely. It also assumes that H and a co-reactant's own species don't crowd the precursor's, though in DFT's layers they do. Many windows rest on that, so a note gives rev-vdW-DF2's value with shared crowding where it differs. Each cycle has its own list of steps, whose choice can change a carbon-bearing precursor's growth hundreds of times, and decide whether there is any. A full layer can jam, since a step's products need their whole size in it, which can give a false lack of growth. Growth can be very sensitive to those sizes: making one residue 7% smaller cut one cycle's a hundredfold, and giving fragments that differ only in H their own sizes, in place of one, moved some onsets by over 200 K, in several functionals alike. Growth counts as the film's where it's near its composition, the precursor doesn't go on depositing with its residues, and no one foreign solid stays favoured, with over one atom a nm² of its foreign elements on the face, through all the doses (in unlimited growth, the precursor's) of the last cycle, or of most of the last ones where they swing. One usually is after some dose, so a real film may be impure. Growth doesn't count as self-limited where a longer dose of the precursor, or of a co-reactant with Al or Zn, was found to raise the deposit steeply, to several layers. All four functionals put every checked deposition from a halide, a carbonyl or RuO4 too far uphill, by about half of its enthalpy's mean size, so a lack of growth, or etching, may be false even where they agree. This model missed our pass mark against published processes (70% of each outcome right, and temperatures within 50 K, better than guessing their median and 75% in order). So did an earlier version, whose cases guided its changes. It ran at its own doses, on flat faces, and is fitted to no case, but wasn't built blind to any. Growth counted, self-limited or not, at any temperature that the paper tried, unless one foreign solid stayed favoured. The figures are rev-vdW-DF2's. Its new cases are too few for a pass. Of 6 processes that grew the metal, it grew it in 3, but all of those are just old cases with one more dose. In 6 that grew an oxide or a nitride, it grew no metal, but nothing else either. For 7 precursors, its temperatures of decomposition were a mean 219 K from the published ones (42% of the absolute temperature; +162 K with its sign), or 120 K (23%; +40 K) if their carbon can become graphite, against 85 K for guessing their median. Many of the published ones are only upper bounds, and one is disputed. On the old cases, which are no test of the changes, it grew the metal in 19 of the 24 that did (RPBE in 4, and rev-vdW-DF2 in 2 if every adsorbate crowds every other), and wrongly in 3 of the 11 that didn't. It was off by 78 K (16%; +58 K) in 18 lowest reported temperatures of growth, against 47 K for guessing, and by 267 K (50%; +255 K) in 8 of decomposition, or 126 K (24%; +37 K) with graphite, against 86 K. Temperatures outside 50 to 650 °C count as those ends, and without graphite 9 of the 15 precursors didn't decompose below 650 °C. Most of the processes that grew the metal burn the ligands of Ru, Rh or Ir, and none confirms the model's growth from a chloride, or of a silicide or an aluminide. The model also missed our pass mark on published processes for Co, Cu, Ni, Pt, W and four nitrides, with no silicide or aluminide among them. They were listed beforehand, but the model was then changed after runs on closely related cycles, and a few weren't calculated. In rev-vdW-DF2 it grew the metal in 13 of 15 that did (7 if every adsorbate crowds every other, and 4 in RPBE), though two of those were only a Cu precursor's own decomposition. The count stayed at 13 until more of nitrogen's steps were added, which made it 14, but that came after these results had been seen, so the gain is no test. It grew the metal in just 2 of 12 more that had been set aside as poorer tests. It grew a conducting nitride in 2 of 10 that did, and only from 450 °C. Of 28 that gave an oxide, another nitride or nothing, it wrongly grew the conductor in 11 (4 with that crowding), and nothing in 14. With O₂ or O₃ as the only co-reactant, all 12 processes of Co, Cu, Ni and W really gave oxides, but it gave the metal in 7. It was off by a mean 122 K (23% of the absolute temperature; +89 K with its sign) in 11 lowest reported temperatures of growth, most of all on the nitrides, against 79 K for guessing their median. In 11 temperatures of decomposition, many only bounds and none on Cu or Ni, it was off by 264 K (51%; +264 K), or 135 K (26%; +84 K) with graphite, against 66 K. Those figures count as 650 °C the 2 that didn't grow below that, and the 7 that didn't decompose (1 with graphite)."], "members": [{"member": "η₂-CuAl(001)", "note": "Perhaps lower in rev-vdW-DF2, r²SCAN+rVV10, optB88-vdW and RPBE. As the precursor lands, a ligand already lets go of much of its hold on the metal, so its binding includes that, and its first barriers aren't those of the whole molecule. Whether a search finds such a form is partly chance, and can make similar precursors' binding differ by over 2 eV. The precursor's carbon has no sink in the model's main runs, so any that stays shuts the face, and limits the growth by assumption. A lack of deposition by the precursor alone, or a window's upper end, is therefore no sign that it's stable. In the other limit, if its carbon can also become graphite with no barrier, which may be too easy, the precursor alone still stops up to 650 °C in rev-vdW-DF2. Other residues, or fragments that don't reach bare C, can still shut the face, so that is no sign of stability either. Near or below the simulated amounts of F* and O*, DFT's layers rebuild the face or react, so their saturation is unsure, and a real face may go on reacting.", "rev-vdW-DF2": 323.0, "r²SCAN+rVV10": 323.0, "optB88-vdW": 323.0, "RPBE": 323.0}, {"member": "θ-CuAl₂(001)", "note": "Perhaps lower in rev-vdW-DF2, r²SCAN+rVV10, optB88-vdW and RPBE. The precursor's carbon has no sink in the model's main runs, so any that stays shuts the face, and limits the growth by assumption. A lack of deposition by the precursor alone, or a window's upper end, is therefore no sign that it's stable. In the other limit, if its carbon can also become graphite with no barrier, which may be too easy, the precursor alone still stops up to 650 °C in rev-vdW-DF2. Other residues, or fragments that don't reach bare C, can still shut the face, so that is no sign of stability either. Near or below the simulated amounts of F* and O*, DFT's layers rebuild the face or react, so their saturation is unsure, and a real face may go on reacting.", "rev-vdW-DF2": 323.0, "r²SCAN+rVV10": 323.0, "optB88-vdW": 323.0, "RPBE": 323.0}, {"member": "θ-CuAl₂(101)", "note": "Perhaps lower in rev-vdW-DF2, r²SCAN+rVV10, optB88-vdW and RPBE. As the precursor lands, a ligand already lets go of much of its hold on the metal, so its binding includes that, and its first barriers aren't those of the whole molecule. Whether a search finds such a form is partly chance, and can make similar precursors' binding differ by over 2 eV. The precursor's carbon has no sink in the model's main runs, so any that stays shuts the face, and limits the growth by assumption. A lack of deposition by the precursor alone, or a window's upper end, is therefore no sign that it's stable. In the other limit, if its carbon can also become graphite with no barrier, which may be too easy, the precursor alone still stops up to 650 °C in rev-vdW-DF2. Other residues, or fragments that don't reach bare C, can still shut the face, so that is no sign of stability either. Near or below the simulated amounts of F* and O*, DFT's layers rebuild the face or react, so their saturation is unsure, and a real face may go on reacting.", "rev-vdW-DF2": 323.0, "r²SCAN+rVV10": 323.0, "optB88-vdW": 323.0, "RPBE": 323.0}], "agreement": {"margin": 25.0, "all methods but RPBE": {"on_each_member's_sign": {"agree": 3, "disagree": 0}, "on_each_pair's_order": {"agree": 0, "disagree": 0, "too_close_to_tell": 3}}, "all methods": {"on_each_member's_sign": {"agree": 3, "disagree": 0}, "on_each_pair's_order": {"agree": 0, "disagree": 0, "too_close_to_tell": 3}}, "r²SCAN+rVV10 against rev-vdW-DF2": {"on_each_member's_sign": {"agree": 3, "disagree": 0}, "on_each_pair's_order": {"agree": 0, "disagree": 0, "too_close_to_tell": 3}, "mean_difference": 0.0, "mean_absolute_difference_as_percent_of_the_mean_size": 0.0, "mean_absolute_difference_in_changes_between_members_as_percent_of_their_mean_size": null}, "optB88-vdW against rev-vdW-DF2": {"on_each_member's_sign": {"agree": 3, "disagree": 0}, "on_each_pair's_order": {"agree": 0, "disagree": 0, "too_close_to_tell": 3}, "mean_difference": 0.0, "mean_absolute_difference_as_percent_of_the_mean_size": 0.0, "mean_absolute_difference_in_changes_between_members_as_percent_of_their_mean_size": null}, "RPBE against rev-vdW-DF2": {"on_each_member's_sign": {"agree": 3, "disagree": 0}, "on_each_pair's_order": {"agree": 0, "disagree": 0, "too_close_to_tell": 3}, "mean_difference": 0.0, "mean_absolute_difference_as_percent_of_the_mean_size": 0.0, "mean_absolute_difference_in_changes_between_members_as_percent_of_their_mean_size": null}}}, {"quantity": "the width of the film's window of self-limited growth up to 400 °C, in K (25 for each temperature in it)", "methods_and_checks": ["Our own mean-field simulations of thermal ALD on one face of the film, every 25 °C from 50 to 650 °C, with rate constants from plane-wave DFT: rev-vdW-DF2's structures and vibrations, and each functional's single points. Doses are 10 Pa of the precursor for 2 s and 100 Pa of each co-reactant for 10 s. optB88-vdW is close kin to rev-vdW-DF2, and RPBE has no dispersion, which can give a molecule a false barrier to landing. The model has only the film's own surface and buries free carbon only where a quantity says so, so it can miss the decomposition that ends a real window. It assumes that by-products never return, so that an uphill cycle can run, that a dose of Si or B limits itself, and that just one layer of a compound film can react in a cycle, and mixes freely. It also assumes that H and a co-reactant's own species don't crowd the precursor's, though in DFT's layers they do. Many windows rest on that, so a note gives rev-vdW-DF2's value with shared crowding where it differs. Each cycle has its own list of steps, whose choice can change a carbon-bearing precursor's growth hundreds of times, and decide whether there is any. A full layer can jam, since a step's products need their whole size in it, which can give a false lack of growth. Growth can be very sensitive to those sizes: making one residue 7% smaller cut one cycle's a hundredfold, and giving fragments that differ only in H their own sizes, in place of one, moved some onsets by over 200 K, in several functionals alike. Growth counts as the film's where it's near its composition, the precursor doesn't go on depositing with its residues, and no one foreign solid stays favoured, with over one atom a nm² of its foreign elements on the face, through all the doses (in unlimited growth, the precursor's) of the last cycle, or of most of the last ones where they swing. One usually is after some dose, so a real film may be impure. Growth doesn't count as self-limited where a longer dose of the precursor, or of a co-reactant with Al or Zn, was found to raise the deposit steeply, to several layers. All four functionals put every checked deposition from a halide, a carbonyl or RuO4 too far uphill, by about half of its enthalpy's mean size, so a lack of growth, or etching, may be false even where they agree. This model missed our pass mark against published processes (70% of each outcome right, and temperatures within 50 K, better than guessing their median and 75% in order). So did an earlier version, whose cases guided its changes. It ran at its own doses, on flat faces, and is fitted to no case, but wasn't built blind to any. Growth counted, self-limited or not, at any temperature that the paper tried, unless one foreign solid stayed favoured. The figures are rev-vdW-DF2's. Its new cases are too few for a pass. Of 6 processes that grew the metal, it grew it in 3, but all of those are just old cases with one more dose. In 6 that grew an oxide or a nitride, it grew no metal, but nothing else either. For 7 precursors, its temperatures of decomposition were a mean 219 K from the published ones (42% of the absolute temperature; +162 K with its sign), or 120 K (23%; +40 K) if their carbon can become graphite, against 85 K for guessing their median. Many of the published ones are only upper bounds, and one is disputed. On the old cases, which are no test of the changes, it grew the metal in 19 of the 24 that did (RPBE in 4, and rev-vdW-DF2 in 2 if every adsorbate crowds every other), and wrongly in 3 of the 11 that didn't. It was off by 78 K (16%; +58 K) in 18 lowest reported temperatures of growth, against 47 K for guessing, and by 267 K (50%; +255 K) in 8 of decomposition, or 126 K (24%; +37 K) with graphite, against 86 K. Temperatures outside 50 to 650 °C count as those ends, and without graphite 9 of the 15 precursors didn't decompose below 650 °C. Most of the processes that grew the metal burn the ligands of Ru, Rh or Ir, and none confirms the model's growth from a chloride, or of a silicide or an aluminide. The model also missed our pass mark on published processes for Co, Cu, Ni, Pt, W and four nitrides, with no silicide or aluminide among them. They were listed beforehand, but the model was then changed after runs on closely related cycles, and a few weren't calculated. In rev-vdW-DF2 it grew the metal in 13 of 15 that did (7 if every adsorbate crowds every other, and 4 in RPBE), though two of those were only a Cu precursor's own decomposition. The count stayed at 13 until more of nitrogen's steps were added, which made it 14, but that came after these results had been seen, so the gain is no test. It grew the metal in just 2 of 12 more that had been set aside as poorer tests. It grew a conducting nitride in 2 of 10 that did, and only from 450 °C. Of 28 that gave an oxide, another nitride or nothing, it wrongly grew the conductor in 11 (4 with that crowding), and nothing in 14. With O₂ or O₃ as the only co-reactant, all 12 processes of Co, Cu, Ni and W really gave oxides, but it gave the metal in 7. It was off by a mean 122 K (23% of the absolute temperature; +89 K with its sign) in 11 lowest reported temperatures of growth, most of all on the nitrides, against 79 K for guessing their median. In 11 temperatures of decomposition, many only bounds and none on Cu or Ni, it was off by 264 K (51%; +264 K), or 135 K (26%; +84 K) with graphite, against 66 K. Those figures count as 650 °C the 2 that didn't grow below that, and the 7 that didn't decompose (1 with graphite)."], "members": [{"member": "η₂-CuAl(001)", "note": "As the precursor lands, a ligand already lets go of much of its hold on the metal, so its binding includes that, and its first barriers aren't those of the whole molecule. Whether a search finds such a form is partly chance, and can make similar precursors' binding differ by over 2 eV. The precursor's carbon has no sink in the model's main runs, so any that stays shuts the face, and limits the growth by assumption. A lack of deposition by the precursor alone, or a window's upper end, is therefore no sign that it's stable. In the other limit, if its carbon can also become graphite with no barrier, which may be too easy, the precursor alone still stops up to 650 °C in rev-vdW-DF2. Other residues, or fragments that don't reach bare C, can still shut the face, so that is no sign of stability either. No calculated solid limits how fast AlH3 can leave, so that volatility is assumed. Near or below the simulated amounts of F* and O*, DFT's layers rebuild the face or react, so their saturation is unsure, and a real face may go on reacting.", "rev-vdW-DF2": 0.0, "r²SCAN+rVV10": 0.0, "optB88-vdW": 0.0, "RPBE": 0.0}, {"member": "θ-CuAl₂(001)", "note": "The precursor's carbon has no sink in the model's main runs, so any that stays shuts the face, and limits the growth by assumption. A lack of deposition by the precursor alone, or a window's upper end, is therefore no sign that it's stable. In the other limit, if its carbon can also become graphite with no barrier, which may be too easy, the precursor alone still stops up to 650 °C in rev-vdW-DF2. Other residues, or fragments that don't reach bare C, can still shut the face, so that is no sign of stability either. No calculated solid limits how fast AlH3 can leave, so that volatility is assumed. At 150 °C in optB88-vdW the cycles don't settle, but swing, and their mean is given. Such swings need the model's uniform layer, and may not be real. Near or below the simulated amounts of F* and O*, DFT's layers rebuild the face or react, so their saturation is unsure, and a real face may go on reacting.", "rev-vdW-DF2": 0.0, "r²SCAN+rVV10": 0.0, "optB88-vdW": 0.0, "RPBE": 0.0}, {"member": "θ-CuAl₂(101)", "note": "As the precursor lands, a ligand already lets go of much of its hold on the metal, so its binding includes that, and its first barriers aren't those of the whole molecule. Whether a search finds such a form is partly chance, and can make similar precursors' binding differ by over 2 eV. The precursor's carbon has no sink in the model's main runs, so any that stays shuts the face, and limits the growth by assumption. A lack of deposition by the precursor alone, or a window's upper end, is therefore no sign that it's stable. In the other limit, if its carbon can also become graphite with no barrier, which may be too easy, the precursor alone still stops up to 650 °C in rev-vdW-DF2. Other residues, or fragments that don't reach bare C, can still shut the face, so that is no sign of stability either. Near or below the simulated amounts of F* and O*, DFT's layers rebuild the face or react, so their saturation is unsure, and a real face may go on reacting.", "rev-vdW-DF2": 0.0, "r²SCAN+rVV10": 0.0, "optB88-vdW": 0.0, "RPBE": 0.0}], "agreement": {"margin": 25.0, "all methods but RPBE": {"on_each_member's_sign": {"agree": 0, "disagree": 0, "too_close_to_tell": 3}, "on_each_pair's_order": {"agree": 0, "disagree": 0, "too_close_to_tell": 3}}, "all methods": {"on_each_member's_sign": {"agree": 0, "disagree": 0, "too_close_to_tell": 3}, "on_each_pair's_order": {"agree": 0, "disagree": 0, "too_close_to_tell": 3}}, "r²SCAN+rVV10 against rev-vdW-DF2": {"on_each_member's_sign": {"agree": 0, "disagree": 0, "too_close_to_tell": 3}, "on_each_pair's_order": {"agree": 0, "disagree": 0, "too_close_to_tell": 3}, "mean_difference": 0.0, "mean_absolute_difference_as_percent_of_the_mean_size": null, "mean_absolute_difference_in_changes_between_members_as_percent_of_their_mean_size": null}, "optB88-vdW against rev-vdW-DF2": {"on_each_member's_sign": {"agree": 0, "disagree": 0, "too_close_to_tell": 3}, "on_each_pair's_order": {"agree": 0, "disagree": 0, "too_close_to_tell": 3}, "mean_difference": 0.0, "mean_absolute_difference_as_percent_of_the_mean_size": null, "mean_absolute_difference_in_changes_between_members_as_percent_of_their_mean_size": null}, "RPBE against rev-vdW-DF2": {"on_each_member's_sign": {"agree": 0, "disagree": 0, "too_close_to_tell": 3}, "on_each_pair's_order": {"agree": 0, "disagree": 0, "too_close_to_tell": 3}, "mean_difference": 0.0, "mean_absolute_difference_as_percent_of_the_mean_size": null, "mean_absolute_difference_in_changes_between_members_as_percent_of_their_mean_size": null}}}]}